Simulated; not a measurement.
{"formula": "Ra2BiIrO6", "space_group": "Fm-3m", "property": "magnetic ground state among collinear orders", "method": {"name": "r²SCAN", "program": "dft", "known_error": "On oxides and halides that come out as metals without a U in our tests, it told rightly whether a magnet has a net moment or is an antiferromagnet in 25 of 44, and gave moments to 32 of 38 that have no magnetic order."}, "notes": ["The moments are spins alone, and a site's is that within a sphere whose radius is about 0.4 of its atom's shortest bond. That holds only a third to three quarters of a 4d or 5d ion's spin.", "The values with spin–orbit coupling rest on a further run, with no atom moved and the spins started along c. All the others leave it out.", "Nearly all the compounds of Ra from which the hull is built are copies of like elements' compounds, so a missing competing phase is likelier than usual.", "Without a U, r²SCAN can turn an insulating oxide or halide with moments into a metal.", "The magnetic orders were compared without spin–orbit coupling, which is strong on Ir, and can change which is lowest.", "r²SCAN can give a metal moments that are too large, or that the real one lacks, and can choose the wrong order."], "caution": "Some of these results are doubtful; see the notes after them.", "values": {"magnetic_order": "ferromagnetic", "kind_of_order_is_decided_in_this_method": true, "net_moment_μB_per_formula_unit": 2.0, "magnetisation_T": 0.15, "site_moments_μB": {"Ir": 0.86, "O": 0.12}, "spin_polarisation_at_fermi_level_percent": -100, "whole_band_gap_of_the_insulating_spin_eV": 2.35, "with_spin_orbit": {"sizes_of_spin_moments_μB": {"Ir": 0.79}, "net_spin_moment_μB_per_formula_unit": 1.82}, "without_it_on_the_same_k_points": {"sizes_of_spin_moments_μB": {"Ir": 0.86}, "net_spin_moment_μB_per_formula_unit": 2.0}, "list_of_orders": [{"order": "parallel spins", "energy_meV_per_magnetic_atom": 0}, {"order": "spins opposed in 1/4 of the Ir–Ir pairs at 6.06 Å", "energy_meV_per_magnetic_atom": 15.1}, {"order": "spins opposed in half of the Ir–Ir pairs at 6.06 Å", "energy_meV_per_magnetic_atom": 26}, {"order": "spins opposed in 2/3 of the Ir–Ir pairs at 6.06 Å", "energy_meV_per_magnetic_atom": 61}]}, "structure": {"cell": {"a": 8.576}, "sites": [["Ra", "8c", 0.25, 0.25, 0.25], ["Bi", "4a", 0, 0, 0], ["Ir", "4b", 0.5, 0.5, 0.5], ["O", "24e", 0.2689, 0, 0]], "relaxed_in": "r²SCAN", "starting_structure": "a guess, made by putting other elements into another crystal's structure, with its cell estimated from like compounds, by learned potentials and a fit to DFT's volumes"}, "ground_state": {"method": "r²SCAN", "program": "dft", "energy_above_hull_meV_per_atom": 16}, "notes_on_the_results": {"notes": ["By their coarse meshes of k-points, the list's energies can be several meV off.", "The polarisation is averaged over about 0.1 eV, and is negative since it favours the minority spin.", "The crystal's relaxation began in space group P-1 with 10 atoms in the primitive cell, and ended within 0.03 Å of the higher symmetry of space group Fm-3m.", "This is the lowest state found from five collinear starts. The list's distances and energies, per Ir, are from rougher runs with fewer k-points, on the structure relaxed from parallel spins. With the two compared states relaxed and with the full k-points, the best other state of short period (spins opposed in half of the pairs at 6.06 Å) lies 8.7 meV per Ir higher. An order that turns over less often, as with two layers up and two down, or unevenly, as with one spin in four, lies closer to parallel spins, at +5.5 meV per Ir with the full k-points, but isn't counted as the best other state. The list leaves out the state without moments, which lies at +345.", "It is a half-metal, with its gap in the majority spin.", "Spin–orbit coupling takes the ground state's density of states at the Fermi level from 0.35 to 0.15 per eV per atom."]}}